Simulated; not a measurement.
{"series": "Single impacts of He on bare W(100), along the normal, aimed at point 24 of an evenly scattered sequence", "what_changes": "the impact's energy", "about": "These values are gathered from the members' own records, and the series may have further members that aren't given here. A pair of members is compared in the methods that have both. The methods disagree on it if two put it in opposite orders, each by more than any stated margin, and it's otherwise too close to tell if one is within that margin. Signs are counted likewise. A percentage is null where the mean size is within the margin. Agreement between methods doesn't show that they're right.", "quantities": [{"quantity": "the share of its energy that the projectile takes away, in %", "methods_and_checks": ["Each value is from one trajectory of a neutral atom into a slab at rest, by Born–Oppenheimer dynamics in VASP in the functional that is named. In r²SCAN this method passed our check against measured scattering and trapping of noble gases on Pt and W, which doesn't test damage or sputtering. The periodic cells are small, which can change what leaves and the damage. Such cells were tested against much larger ones with Ar, on a learned potential. Where either cell lost an atom off its top, both lost as many in about 70%. The counts of broken bonds differed by 28% of their mean. Bonds are judged by distance."], "members": [{"member": "8 eV", "note": "In r²SCAN: The He is reflected, and keeps 6.96 eV (87.0% of its energy). Nothing else leaves within 125 fs. No bond is left broken or new.", "r²SCAN": 87.0}, {"member": "15 eV", "note": "In r²SCAN: The He is reflected, and keeps 5.90 eV (39.3% of its energy). Nothing else leaves within 240 fs. No bond is left broken or new.", "r²SCAN": 39.3}, {"member": "25 eV", "note": "In r²SCAN: The He hasn't left by the end, when it's 8.2 Å beneath the host's top, with 1.3 eV of kinetic energy. Once relaxed it lies 8.4 Å beneath the host's top, 1.85 Å from the nearest W. Nothing leaves within 382 fs. Once relaxed, the slab's remaining atoms are within 0.2 Å of their places, and no bond between them is broken or new. Its own record lists a doubt."}]}, {"quantity": "the projectile's greatest depth beneath the host's highest atom, in Å", "methods_and_checks": ["Each value is from one trajectory of a neutral atom into a slab at rest, by Born–Oppenheimer dynamics in VASP in the functional that is named. In r²SCAN this method passed our check against measured scattering and trapping of noble gases on Pt and W, which doesn't test damage or sputtering."], "members": [{"member": "8 eV", "r²SCAN": 0.64}, {"member": "15 eV", "r²SCAN": 2.31}, {"member": "25 eV", "note": "Its own record lists a doubt.", "r²SCAN": 9.67}]}, {"quantity": "the greatest kinetic energy of any of the slab's atoms, in eV", "methods_and_checks": ["Each value is from one trajectory of a neutral atom into a slab at rest, by Born–Oppenheimer dynamics in VASP in the functional that is named. In r²SCAN this method passed our check against measured scattering and trapping of noble gases on Pt and W, which doesn't test damage or sputtering."], "members": [{"member": "8 eV", "r²SCAN": 0.33}, {"member": "15 eV", "r²SCAN": 1.37}, {"member": "25 eV", "note": "Its own record lists a doubt.", "r²SCAN": 1.76}]}, {"quantity": "the potential energy at the step with the greatest force on the projectile, in eV", "methods_and_checks": ["Single points in VASP on structures from one r²SCAN trajectory for each member, counted from the slab at rest and the projectile far away. All the methods share those structures, and what an impact leaves is partly chance, so their agreement doesn't make a jump between members a trend. No such energy has been checked against a measurement."], "members": [{"member": "8 eV", "r²SCAN": 6.8, "r²SCAN+rVV10": 6.74, "PBEsol": 6.41, "RPBE": 7.25}, {"member": "15 eV", "r²SCAN": 13.02, "r²SCAN+rVV10": 12.96, "PBEsol": 12.46, "RPBE": 13.43}, {"member": "25 eV", "note": "Its own record lists a doubt.", "r²SCAN": 22.36, "r²SCAN+rVV10": 22.31, "PBEsol": 21.77, "RPBE": 22.83}], "agreement": {"margin": 0.2, "all methods": {"on_each_member's_sign": {"agree": 3, "disagree": 0}, "on_each_pair's_order": {"agree": 3, "disagree": 0}}, "r²SCAN+rVV10 against r²SCAN": {"on_each_member's_sign": {"agree": 3, "disagree": 0}, "on_each_pair's_order": {"agree": 3, "disagree": 0}, "mean_difference": -0.0567, "mean_absolute_difference_as_percent_of_the_mean_size": 0.4, "mean_absolute_difference_in_changes_between_members_as_percent_of_their_mean_size": 0.1}, "PBEsol against r²SCAN": {"on_each_member's_sign": {"agree": 3, "disagree": 0}, "on_each_pair's_order": {"agree": 3, "disagree": 0}, "mean_difference": -0.513, "mean_absolute_difference_as_percent_of_the_mean_size": 3.7, "mean_absolute_difference_in_changes_between_members_as_percent_of_their_mean_size": 1.3}, "RPBE against r²SCAN": {"on_each_member's_sign": {"agree": 3, "disagree": 0}, "on_each_pair's_order": {"agree": 3, "disagree": 0}, "mean_difference": 0.443, "mean_absolute_difference_as_percent_of_the_mean_size": 3.2, "mean_absolute_difference_in_changes_between_members_as_percent_of_their_mean_size": 0.4}}}]}